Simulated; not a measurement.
{"formula": "AlB12C2", "space_group": "Cm", "property": "spontaneous polarisation and its reversal", "method": {"name": "r²SCAN, with a search for a non-polar structure from which the Berry phase could be followed, at 0 K", "program": "The DFT code, with our own scripts for that search", "known_error": "The error of these figures isn't known, since our tests against measurement counted no such run."}, "notes": ["The remaining notes are on the crystal's structure and ground state.", "r²SCAN can choose the wrong magnetic order, or give one to a crystal that really has none."], "caution": "The crystal's structure or ground state is in some doubt; see the notes after the results.", "values": {"spontaneous_polarisation_μC_per_cm2": null, "switching_barrier_upper_bound_meV_per_atom": null, "polar_well_depth_upper_bound_meV_per_atom": null, "ideal_switching_field_upper_bound_MV_per_cm": null}, "structure": {"cell": {"a": 9.069, "b": 5.619, "c": 5.238, "beta": 120.59}, "sites": [["Al", "2a", 0, 0, 0], ["B", "2a", 0.2217, 0, 0.9607], ["B", "2a", 0.4064, 0, 0.6266], ["B", "2a", 0.4152, 0, 0.9626], ["B", "2a", 0.6026, 0, 0.6141], ["B", "4b", 0.0729, 0.3374, 0.2889], ["B", "4b", 0.2487, 0.1628, 0.3082], ["B", "4b", 0.3444, 0.2561, 0.0981], ["B", "4b", 0.47, 0.2593, 0.4977], ["C", "2a", 0.0351, 0, 0.6713], ["C", "2a", 0.7712, 0, 0.9207]], "relaxed_in": "r²SCAN", "starting_structure": "a guess, made by putting other elements into another crystal's structure, and relaxing or resizing it with learned potentials"}, "ground_state": {"method": "r²SCAN", "program": "dft", "energy_above_hull_meV_per_atom": 0, "magnetic_order": "antiferromagnetic"}, "notes_on_the_results": {"notes": ["No polarisation or barrier is given. The reference is a non-polar structure halfway to the reversed crystal, but it came out with no gap, or one under 0.15 eV, which in a magnet may be a failing of the calculation. Each atom is taken straight to a nearby place of its kind in the reversed copy, so routes on which a group turns far, and most on which layers slide, aren't tried.", "Relaxed with its symmetry held, the reference has space group R-3m, and came out 62.0 meV per atom above the crystal.", "With its own axes and origin, it has a = 5.619 Å and c = 12.677 Å, with Al at 3a (0, 0, 0), B at 18h (0.1082, 0.8918, 0.387), B at 18h (0.1621, 0.8379, 0.1456) and C at 6c (0, 0, 0.1429).", "The calculations for this reference didn't settle, so no depth is given for the polar well.", "The remaining notes are on the crystal's structure and ground state.", "In r²SCAN, a gap as narrow as this crystal's is often half the real one, or less."]}, "run_times": {"this_property": ["r²SCAN relaxation, 4 runs (30 atoms): from 15 s (405 k-points, 2 steps) to 34 s (192 k-points, spin-polarised, 6 steps) on 16 vCPUs, summing to 89 s."]}}